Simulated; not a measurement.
{"material": "amorphous Si₃₇Al₃₆Sc₂₇ oxynitride with 25% N", "family": "silicate, aluminate and oxynitride glasses", "design": {"Al": 36, "Mg": 0, "Sr": 0, "La": 0, "Y": 0, "Sc": 27, "Ta": 0, "Ti": 0, "nitrogen": 25}, "nominal_atomic_percent": {"Si": 14.81, "Al": 14.41, "Sc": 10.81, "O": 44.97, "N": 14.99}, "method": "One small cell of this glass, which a learned potential quenched from the melt. r²SCAN in the DFT code relaxed the atoms without spin, in a cell whose volume the potential had set, and HSE06 was run on the result. A gap lies between a cell's highest filled and lowest empty levels at Γ, so tail and defect states count. The formation energy is from the elements' crystals and O₂ and N₂ molecules, with no correction. The quench is many orders of magnitude faster than any real melt's, and the glass has no hydrogen or pores, so a deposited film may be denser or lighter. This composition may crystallise, unmix or lose nitrogen when it is really melted.", "check_against_measurements": "None of these values has been checked against measurements.", "atoms_in_the_cell": {"Al": 12, "N": 12, "O": 36, "Sc": 8, "Si": 12}, "shows_crystalline_order": false, "formation_energy_ev_per_atom": -2.661, "r2scan_gap_ev": 3.858, "hse06_gap_ev": 4.857, "relaxation": {"converged": true, "steps": 8, "energy_change_ev": -0.108, "largest_force_left_ev_per_angstrom": 0.017}, "structure_from_the_learned_potential": {"cubic_cell_side_angstrom": 9.882, "positions_angstrom": {"Al": [[9.705, 2.131, 6.156], [3.407, 6.438, 2.319], [4.763, 7.069, 5.062], [2.514, 0.218, 8.81], [4.921, 8.613, 0.316], [4.918, 1.2, 9.198], [4.901, 3.331, 5.278], [4.374, 4.473, 0.03], [9.836, 8.65, 9.03], [0.53, 9.005, 6.266], [2.621, 1.081, 4.392], [6.089, 6.356, 8.088]], "N": [[8.967, 2.441, 4.434], [5.711, 0.314, 0.781], [3.619, 3.933, 6.503], [9.763, 3.474, 1.834], [3.074, 6.805, 4.157], [8.99, 0.372, 6.044], [1.346, 4.077, 3.793], [1.678, 8.545, 2.564], [4.089, 1.614, 5.587], [7.987, 5.537, 8.043], [3.084, 5.42, 8.955], [1.381, 1.332, 3.062]], "O": [[4.097, 9.361, 8.805], [5.982, 6.303, 3.997], [9.091, 3.171, 7.409], [6.964, 7.521, 6.866], [8.083, 3.497, 9.628], [1.906, 5.573, 1.431], [8.215, 9.39, 8.98], [8.709, 5.809, 5.452], [2.186, 9.419, 5.244], [2.339, 0.604, 0.593], [5.475, 3.357, 3.642], [4.609, 6.393, 6.783], [6.165, 1.418, 7.925], [5.06, 8.783, 5.372], [5.876, 7.258, 9.567], [4.522, 5.222, 1.611], [8.424, 9.754, 3.295], [4.244, 0.614, 3.401], [1.123, 9.548, 7.945], [0.918, 7.309, 9.644], [7.357, 4.725, 2.053], [6.615, 0.906, 4.907], [1.585, 2.035, 6.063], [1.863, 6.012, 6.695], [7.728, 7.852, 1.691], [6.441, 3.887, 5.95], [3.207, 1.744, 8.21], [0.527, 7.81, 4.795], [5.599, 4.719, 8.681], [4.413, 7.754, 1.749], [9.867, 9.577, 0.978], [4.664, 2.738, 0.311], [7.405, 2.063, 1.797], [9.758, 6.08, 2.944], [9.491, 7.759, 7.255], [0.529, 4.73, 9.251]], "Sc": [[6.737, 3.356, 7.821], [0.918, 5.718, 5.016], [6.231, 6.528, 1.776], [9.44, 8.046, 2.696], [7.163, 4.701, 4.209], [5.322, 1.953, 2.09], [7.274, 9.621, 7.283], [7.704, 9.869, 1.116]], "Si": [[2.055, 8.169, 4.13], [8.243, 0.861, 4.538], [9.041, 4.347, 8.561], [0.74, 4.843, 2.398], [8.132, 3.449, 1.392], [5.055, 0.393, 4.827], [1.622, 5.877, 9.629], [3.277, 5.438, 7.242], [0.408, 2.69, 3.323], [8.371, 6.632, 6.824], [3.053, 2.38, 6.734], [1.404, 0.143, 1.801]]}}, "structure_relaxed_by_dft": {"cubic_cell_side_angstrom": 9.882, "positions_angstrom": {"Al": [[9.693, 2.138, 6.174], [3.409, 6.468, 2.322], [4.758, 7.077, 5.079], [2.526, 0.207, 8.79], [4.923, 8.608, 0.327], [4.925, 1.194, 9.2], [4.88, 3.333, 5.261], [4.366, 4.474, 0.04], [9.839, 8.643, 9.044], [0.513, 9.008, 6.265], [2.649, 1.071, 4.338], [6.087, 6.348, 8.105]], "N": [[8.981, 2.453, 4.444], [5.733, 0.309, 0.77], [3.63, 3.929, 6.515], [9.755, 3.482, 1.856], [3.091, 6.83, 4.161], [8.958, 0.378, 6.06], [1.363, 4.085, 3.811], [1.69, 8.545, 2.55], [4.066, 1.618, 5.555], [7.984, 5.553, 8.072], [3.087, 5.416, 8.953], [1.393, 1.343, 3.032]], "O": [[4.112, 9.359, 8.804], [5.983, 6.291, 4.023], [9.087, 3.197, 7.417], [6.957, 7.518, 6.888], [8.07, 3.498, 9.643], [1.901, 5.582, 1.428], [8.205, 9.371, 8.974], [8.687, 5.808, 5.473], [2.194, 9.434, 5.221], [2.363, 0.577, 0.579], [5.471, 3.358, 3.634], [4.589, 6.391, 6.797], [6.172, 1.407, 7.912], [5.067, 8.798, 5.364], [5.868, 7.253, 9.575], [4.508, 5.24, 1.606], [8.481, 9.769, 3.296], [4.263, 0.602, 3.38], [1.123, 9.536, 7.944], [0.928, 7.292, 9.607], [7.346, 4.732, 2.061], [6.619, 0.921, 4.849], [1.568, 2.049, 6.077], [1.84, 5.965, 6.694], [7.711, 7.88, 1.694], [6.426, 3.868, 5.95], [3.208, 1.735, 8.196], [0.534, 7.827, 4.801], [5.608, 4.708, 8.69], [4.453, 7.764, 1.782], [9.877, 9.567, 0.95], [4.67, 2.732, 0.302], [7.416, 2.068, 1.829], [9.754, 6.079, 2.943], [9.483, 7.756, 7.255], [0.531, 4.712, 9.249]], "Sc": [[6.725, 3.357, 7.808], [0.877, 5.726, 5.02], [6.238, 6.529, 1.764], [9.444, 8.037, 2.694], [7.136, 4.67, 4.208], [5.337, 1.956, 2.067], [7.27, 9.598, 7.307], [7.7, 9.873, 1.12]], "Si": [[2.056, 8.174, 4.124], [8.25, 0.875, 4.53], [9.024, 4.353, 8.586], [0.75, 4.845, 2.412], [8.124, 3.458, 1.41], [5.067, 0.405, 4.812], [1.622, 5.858, 9.628], [3.265, 5.428, 7.242], [0.423, 2.701, 3.338], [8.363, 6.632, 6.84], [3.047, 2.376, 6.723], [1.402, 0.135, 1.777]]}}, "run_times": ["a learned potential's quench at 7 K/ps in LAMMPS, 4 melts to a run, 4 runs (397 to 402 atoms): 4,383 to 4,477 s each on 4 vCPUs (AMD EPYC).", "a learned potential's quench of 6 small cells in LAMMPS (80 atoms): 299 s on 4 vCPUs (AMD EPYC).", "r²SCAN relaxation, 6 runs (80 atoms): 32 to 200 s each on 16 vCPUs (AMD EPYC).", "r²SCAN single point, 6 runs (80 atoms): 7 to 13 s each on 16 vCPUs (AMD EPYC).", "HSE06 single point, 6 runs (80 atoms): 13 to 39 s each on 16 vCPUs (AMD EPYC)."]}